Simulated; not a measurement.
{"formula": "Sc2P3N7", "space_group": "P-42_1m", "property": "phonon spectrum", "method": {"name": "harmonic phonons by finite displacements in r²SCAN", "program": "The DFT code for the forces and phonopy 4.13 for the interpolation, with our own scripts for the force constants and sums", "known_error": "In our tests of r²SCAN on insulators without moments, the highest optical frequency at Γ, without any longitudinal shift, was typically 1.3% from the measured one (91 crystals) and the entropy at 298 K 1.2% (62), with nine in ten within about 6 and 4%, but one soft polar mode was 30% too low."}, "notes": ["The force constants are from frozen waves at 6 distinct wavevectors, on a superlattice that is at least 9 Å across.", "The LO–TO splitting is from Born charges and ε∞ found by perturbation theory with r²SCAN.", "The optical frequencies at Γ are without the shift of the longitudinal modes.", "On a superlattice under 10 Å across the displacements may be off by 5% or more, since it has few of the long waves on which they rest.", "The sums over the modes are given whether or not the crystal survives to each temperature, and leave out anharmonicity and thermal expansion.", "An instability between the calculated wavevectors could be missed, as could a weak one to a uniform strain.", "The Debye temperature is that of a Debye spectrum with the same mean frequency, and can lie far from the usual one, which rests on the sound waves.", "The dispersion's lines are in the reciprocal axes of the conventional cell, and run from Γ up to the wave that doubles the primitive cell. A point with * is interpolated, which is least sure for the lowest branches, and can make a real mode imaginary. At ζ = 0 the longitudinal modes have their shift for that direction. On a superlattice under 10 Å across, a low mode with * can be off by half or more, as one was in our test of HfVGe.", "The remaining notes are on the crystal's structure and ground state.", "The gap in r²SCAN is typically 20 to 30% too narrow, by our tests."], "values": {"has_imaginary_modes": false, "highest_frequency_cm-1": 1194, "optical_frequencies_at_gamma_cm-1": [139, 139, 143, 146, 189, 205, 205, 215, 215, 263, 272, 272, 284, 297, 303, 305, 311, 311, 340, 340, 354, 358, 379, 395, 395, 396, 399, 417, 418, 418, 431, 442, 460, 460, 508, 513, 513, 559, 571, 586, 586, 622, 656, 682, 682, 736, 759, 763, 763, 783, 788, 801, 801, 827, 872, 969, 969, 998, 1007, 1007, 1030, 1030, 1040, 1052, 1088, 1090, 1109, 1178, 1178], "highest_longitudinal_frequency_at_gamma_cm-1": 1186, "frequencies_at_zone_boundary_cm-1": {"X": [82, 82, 129, 129, 146, 146, 178, 178, 214, 214, 225, 225, 257, 257, 274, 274, 286, 286, 311, 311, 336, 336, 349, 349, 373, 373, 381, 381, 404, 404, 423, 423, 427, 427, 435, 435, 464, 464, 529, 529, 575, 575, 626, 626, 643, 643, 670, 670, 751, 751, 777, 777, 779, 779, 806, 806, 847, 847, 983, 983, 1000, 1000, 1026, 1026, 1048, 1048, 1095, 1095, 1103, 1103, 1179, 1179], "A": [112, 112, 128, 128, 174, 174, 198, 198, 215, 215, 234, 234, 250, 250, 264, 264, 292, 292, 296, 296, 332, 332, 334, 334, 356, 356, 370, 370, 407, 407, 407, 407, 419, 419, 438, 438, 473, 473, 532, 532, 549, 549, 620, 620, 640, 640, 643, 643, 740, 740, 771, 771, 788, 788, 822, 822, 860, 860, 971, 971, 1009, 1009, 1048, 1048, 1054, 1054, 1086, 1086, 1134, 1134, 1152, 1152], "Z": [116, 116, 163, 172, 172, 175, 187, 187, 188, 205, 205, 233, 244, 244, 246, 250, 251, 288, 288, 302, 333, 336, 336, 337, 349, 366, 403, 409, 409, 410, 410, 413, 415, 437, 447, 450, 450, 506, 522, 522, 558, 563, 585, 585, 625, 655, 678, 678, 724, 763, 763, 774, 781, 790, 794, 794, 853, 883, 969, 969, 1001, 1003, 1003, 1060, 1060, 1068, 1072, 1075, 1097, 1161, 1161, 1194], "M": [142, 142, 144, 144, 155, 155, 157, 157, 203, 203, 209, 209, 229, 229, 260, 260, 288, 288, 323, 323, 342, 342, 372, 372, 373, 373, 397, 397, 411, 411, 411, 411, 411, 411, 428, 428, 453, 453, 528, 528, 588, 588, 627, 627, 637, 637, 652, 652, 756, 756, 776, 776, 789, 789, 819, 819, 837, 837, 971, 971, 1004, 1004, 1025, 1025, 1049, 1049, 1098, 1098, 1116, 1116, 1168, 1168], "R": [144, 144, 163, 163, 172, 172, 182, 182, 212, 212, 221, 221, 236, 236, 264, 264, 286, 286, 297, 297, 312, 312, 338, 338, 360, 360, 382, 382, 393, 393, 411, 411, 431, 431, 442, 442, 475, 475, 522, 522, 556, 556, 615, 615, 637, 637, 663, 663, 745, 745, 766, 766, 788, 788, 803, 803, 868, 868, 982, 982, 995, 995, 1032, 1032, 1063, 1063, 1085, 1085, 1132, 1132, 1164, 1164]}, "dispersion_cm-1": {"(ζ, 0, 0)": {"ζ = 0": [0, 0, 0, 139, 139, 143, 146, 189, 205, 205, 215, 248, 263, 272, 273, 284, 297, 303, 305, 311, 315, 340, 346, 354, 358, 379, 395, 395, 396, 399, 417, 418, 431, 433, 442, 460, 461, 508, 513, 559, 571, 583, 586, 602, 622, 656, 682, 687, 736, 759, 763, 778, 783, 788, 801, 803, 827, 872, 969, 993, 998, 1007, 1029, 1030, 1040, 1052, 1088, 1090, 1096, 1109, 1178, 1186], "ζ = 1/4*": [49, 75, 109, 119, 123, 152, 170, 181, 200, 214, 222, 245, 253, 257, 272, 287, 288, 296, 306, 320, 320, 341, 343, 355, 367, 382, 388, 388, 397, 407, 419, 423, 425, 427, 434, 438, 476, 486, 528, 534, 562, 586, 618, 618, 623, 647, 677, 681, 742, 758, 766, 777, 780, 791, 798, 808, 833, 864, 974, 991, 997, 1004, 1027, 1029, 1043, 1051, 1091, 1095, 1096, 1108, 1177, 1183], "ζ = 1/2": [82, 82, 129, 129, 146, 146, 178, 178, 214, 214, 225, 225, 257, 257, 274, 274, 286, 286, 311, 311, 336, 336, 349, 349, 373, 373, 381, 381, 404, 404, 423, 423, 427, 427, 435, 435, 464, 464, 529, 529, 575, 575, 626, 626, 643, 643, 670, 670, 751, 751, 777, 777, 779, 779, 806, 806, 847, 847, 983, 983, 1000, 1000, 1026, 1026, 1048, 1048, 1095, 1095, 1103, 1103, 1179, 1179]}, "(ζ, ζ, 0)": {"ζ = 0": [0, 0, 0, 139, 139, 143, 146, 189, 205, 205, 215, 248, 263, 272, 273, 284, 297, 303, 305, 311, 315, 340, 346, 354, 358, 379, 395, 395, 396, 399, 417, 418, 431, 433, 442, 460, 461, 508, 513, 559, 571, 583, 586, 602, 622, 656, 682, 687, 736, 759, 763, 778, 783, 788, 801, 803, 827, 872, 969, 993, 998, 1007, 1029, 1030, 1040, 1052, 1088, 1090, 1096, 1109, 1178, 1186], "ζ = 1/4*": [77, 79, 109, 138, 147, 158, 174, 177, 205, 210, 211, 237, 240, 263, 265, 281, 294, 295, 299, 319, 326, 336, 346, 348, 368, 378, 386, 399, 406, 411, 415, 419, 422, 425, 431, 460, 466, 488, 489, 522, 590, 599, 611, 621, 628, 639, 671, 672, 747, 757, 774, 775, 779, 796, 800, 812, 833, 858, 970, 986, 1000, 1006, 1026, 1028, 1045, 1050, 1093, 1099, 1100, 1110, 1173, 1180], "ζ = 1/2": [142, 142, 144, 144, 155, 155, 157, 157, 203, 203, 209, 209, 229, 229, 260, 260, 288, 288, 323, 323, 342, 342, 372, 372, 373, 373, 397, 397, 411, 411, 411, 411, 411, 411, 428, 428, 453, 453, 528, 528, 588, 588, 627, 627, 637, 637, 652, 652, 756, 756, 776, 776, 789, 789, 819, 819, 837, 837, 971, 971, 1004, 1004, 1025, 1025, 1049, 1049, 1098, 1098, 1116, 1116, 1168, 1168]}, "(0, 0, ζ)": {"ζ = 0": [0, 0, 0, 139, 139, 143, 146, 189, 205, 205, 215, 215, 263, 272, 272, 284, 303, 305, 311, 311, 331, 340, 340, 358, 365, 379, 395, 395, 399, 417, 418, 418, 428, 442, 447, 460, 460, 512, 513, 513, 559, 571, 586, 586, 622, 656, 682, 682, 736, 759, 763, 763, 788, 796, 801, 801, 827, 888, 969, 969, 998, 1007, 1007, 1030, 1030, 1040, 1087, 1088, 1109, 1178, 1178, 1186], "ζ = 1/4*": [74, 74, 136, 158, 158, 159, 175, 192, 192, 202, 211, 211, 263, 266, 266, 268, 279, 280, 295, 295, 311, 338, 338, 356, 362, 381, 400, 400, 408, 415, 417, 417, 421, 442, 445, 455, 455, 509, 518, 518, 561, 564, 585, 585, 622, 655, 679, 679, 729, 763, 763, 766, 786, 794, 798, 798, 841, 886, 969, 969, 999, 1004, 1004, 1046, 1046, 1052, 1080, 1083, 1103, 1170, 1170, 1190], "ζ = 1/2": [116, 116, 163, 172, 172, 175, 187, 187, 188, 205, 205, 233, 244, 244, 246, 250, 251, 288, 288, 302, 333, 336, 336, 337, 349, 366, 403, 409, 409, 410, 410, 413, 415, 437, 447, 450, 450, 506, 522, 522, 558, 563, 585, 585, 625, 655, 678, 678, 724, 763, 763, 774, 781, 790, 794, 794, 853, 883, 969, 969, 1001, 1003, 1003, 1060, 1060, 1068, 1072, 1075, 1097, 1161, 1161, 1194]}}, "density_of_states": {"bin_width_cm-1": 100, "percent_of_modes": [1, 11, 14, 14, 13, 6, 8, 9, 5, 4, 10, 5]}, "mean_frequency_cm-1": 559, "mean_frequency_by_element_cm-1": {"Sc": 242, "P": 585, "N": 639}, "debye_temperature_of_the_mean_frequency_K": 1073, "widest_gap_cm-1": 81, "branch_groups": [{"branches": 48, "range_cm-1": [0, 687], "kinetic_energy_percent": {"N": 51, "Sc": 25, "P": 24}}, {"branches": 10, "range_cm-1": [724, 888], "kinetic_energy_percent": {"N": 64, "P": 36}}, {"branches": 14, "range_cm-1": [969, 1194], "kinetic_energy_percent": {"N": 78, "P": 21}}], "zero_point_energy_meV_per_atom": 104.0, "vibrational_free_energy_meV_per_atom": {"50 K": 104, "100 K": 103, "200 K": 99, "298 K": 89, "600 K": 31, "1000 K": -95}, "vibrational_entropy_J_per_K_mol_atoms": {"50 K": 0.3, "100 K": 1.9, "200 K": 6.9, "298 K": 11.9, "600 K": 24.5, "1000 K": 35.9}, "isochoric_heat_capacity_J_per_K_mol_atoms": {"50 K": 1.0, "100 K": 4.2, "200 K": 10.4, "298 K": 14.7, "600 K": 20.9, "1000 K": 23.3}, "isochoric_specific_heat_at_298_K_J_per_g_K": 0.626, "mean_on_site_force_constant_N_per_m": {"Sc": 185, "P": 780, "N": 416}, "rms_displacement_along_one_axis_at_298_K_Å": {"Sc": 0.068, "P": 0.051, "N": 0.069}, "rms_displacement_along_one_axis_at_0_K_Å": {"Sc": 0.043, "P": 0.036, "N": 0.051}, "rms_displacement_by_axis_at_298_K_Å": {"Sc": {"c": 0.066, "perpendicular to c": 0.069}, "P": {"c": 0.052, "perpendicular to c": 0.051}, "N": {"c": 0.063, "perpendicular to c": 0.072}}}, "structure": {"cell": {"a": 7.218, "c": 4.793}, "sites": [["Sc", "4e", 0.1567, 0.6567, 0.4794], ["P", "2a", 0, 0, 0], ["P", "4e", 0.3562, 0.8562, 0.0384], ["N", "2c", 0, 0.5, 0.8105], ["N", "4e", 0.359, 0.859, 0.7095], ["N", "8f", 0.0901, 0.1597, 0.801]], "relaxed_in": "r²SCAN", "starting_structure": "a guess, made by putting other elements into another crystal's structure, and relaxing or resizing it with learned potentials"}, "ground_state": {"method": "r²SCAN", "program": "dft", "energy_above_hull_meV_per_atom": 0, "magnetic_order": "none"}, "notes_on_the_results": {"notes": ["The zone's boundary is listed only where a wave doubles the cell. The softest mode there has 43% of its kinetic energy on N, 37% on Sc and 20% on P. N moves furthest."]}, "run_times": {"this_property": ["r²SCAN single point (24 atoms, 64 k-points): 22 s on 4 vCPUs (AMD EPYC).", "r²SCAN single point, 92 runs: from 9 s (24 atoms, 64 k-points) to 25 s (48 atoms, 32 k-points) on 16 vCPUs (AMD EPYC), summing to 26 min.", "r²SCAN DFPT permittivity and Born charges with their ground state (24 atoms, 48 k-points, further k-points of its own for the field's response): 12 s on 16 vCPUs (AMD EPYC).", "phonopy, phonon spectrum and thermal properties from given force constants (24 atoms): 4 s on 4 vCPUs (AMD EPYC).", "phonopy, phonon density of states from given force constants (24 atoms): 3 s on 4 vCPUs (AMD EPYC).", "phonopy, phonon dispersion from given force constants (24 atoms): 2 s on 4 vCPUs (AMD EPYC).", "Together these used 7.0 vCPU-hours."]}}